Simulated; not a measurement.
{"series": "On bare bixbyite In₂O₃(111), a reagent converts the oxide: one In atom leaves with F ligands, and the rest of the reagent stays", "what_changes": "the reagent", "about": "These values are gathered from the members' own records, and the series may have further members that aren't given here. A pair of members is compared in the methods that have both. The methods disagree on it if two put it in opposite orders, each by more than any stated margin, and it's otherwise too close to tell if one is within that margin. Signs are counted likewise. A percentage is null where the mean size is within the margin. Agreement between methods doesn't show that they're right.", "quantities": [{"quantity": "the energy of the conversion, in eV", "methods_and_checks": ["A model of a step in thermal atomic layer etching. Materials and reagents are varied systematically, so this pair needn't be a known or workable etch. Each value is the energy of its equation's right side less the left, so a large positive one is a very unfavourable step. What isn't in square brackets is a gas. Each gas is the one written molecule, though some would condense or form dimers, as those of Al and Ga do strongly. A conversion counts from the free reagent and the bare surface, so it includes the binding of all that stays. The merely adsorbed reagent may lie far lower, so a negative value doesn't show that the oxide is etched. Plane-wave PAW DFT, with no zero-point terms. Learned potentials proposed the structures, r²SCAN+rVV10 converged them, and any other method is a single point on those. RPBE has no dispersion term, so can put a state that dispersion binds, as it does a large adsorbed molecule, far too high. This sort of step hasn't been checked against measurements on surfaces. With two or more ligands on the atom, one search alone can miss a far lower form. "], "members": [{"member": "BF₃", "note": "[surface] + BF₃ → [converted surface] + InF₃.", "r²SCAN+rVV10": 3.83, "HSE06-D3(BJ)": 3.81, "rev-vdW-DF2": 3.42, "RPBE": 3.01}, {"member": "MoF₆", "note": "[surface] + MoF₆ → [converted surface, 3 F] + InF₃. HSE06-D3(BJ) is less sure here.", "r²SCAN+rVV10": -0.95, "HSE06-D3(BJ)": -1.21, "rev-vdW-DF2": -0.83, "RPBE": -0.98, "ωB97M-V": -1.43}, {"member": "NbF₅", "note": "[surface] + NbF₅ → [converted surface, 2 F] + InF₃.", "r²SCAN+rVV10": 0.38, "HSE06-D3(BJ)": 0.27, "rev-vdW-DF2": 0.44, "RPBE": 0.46, "ωB97M-V": 0.17}, {"member": "SiF₄", "note": "[surface] + SiF₄ → [converted surface, 1 F] + InF₃.", "r²SCAN+rVV10": 2.81, "HSE06-D3(BJ)": 2.76, "rev-vdW-DF2": 2.45, "RPBE": 2.16, "ωB97M-V": 2.6}, {"member": "TaF₅", "note": "[surface] + TaF₅ → [converted surface, 2 F] + InF₃.", "r²SCAN+rVV10": 0.49, "HSE06-D3(BJ)": 0.39, "rev-vdW-DF2": 0.54, "RPBE": 0.58, "ωB97M-V": 0.25}, {"member": "TiF₄", "note": "[surface] + TiF₄ → [converted surface, 1 F] + InF₃.", "r²SCAN+rVV10": 1.52, "HSE06-D3(BJ)": 1.45, "rev-vdW-DF2": 1.46, "RPBE": 1.42, "ωB97M-V": 1.43}, {"member": "WF₆", "note": "[surface] + WF₆ → [converted surface, 3 F] + InF₃. HSE06-D3(BJ) is less sure here.", "r²SCAN+rVV10": -0.32, "HSE06-D3(BJ)": -0.52, "rev-vdW-DF2": -0.24, "RPBE": -0.33, "ωB97M-V": -0.72}], "agreement": {"margin": 0.03, "all methods but RPBE": {"on_each_member's_sign": {"agree": 7, "disagree": 0}, "on_each_pair's_order": {"agree": 21, "disagree": 0}}, "all methods": {"on_each_member's_sign": {"agree": 7, "disagree": 0}, "on_each_pair's_order": {"agree": 21, "disagree": 0}}, "HSE06-D3(BJ) against r²SCAN+rVV10": {"on_each_member's_sign": {"agree": 7, "disagree": 0}, "on_each_pair's_order": {"agree": 21, "disagree": 0}, "mean_difference": -0.116, "mean_absolute_difference_as_percent_of_the_mean_size": 7.9, "mean_absolute_difference_in_changes_between_members_as_percent_of_their_mean_size": 4.9}, "rev-vdW-DF2 against r²SCAN+rVV10": {"on_each_member's_sign": {"agree": 7, "disagree": 0}, "on_each_pair's_order": {"agree": 21, "disagree": 0}, "mean_difference": -0.0743, "mean_absolute_difference_as_percent_of_the_mean_size": 11.1, "mean_absolute_difference_in_changes_between_members_as_percent_of_their_mean_size": 11.9}, "ωB97M-V against r²SCAN+rVV10": {"on_each_member's_sign": {"agree": 6, "disagree": 0}, "on_each_pair's_order": {"agree": 15, "disagree": 0}, "mean_difference": -0.272, "mean_absolute_difference_as_percent_of_the_mean_size": 25.2, "mean_absolute_difference_in_changes_between_members_as_percent_of_their_mean_size": 10.4}, "RPBE against r²SCAN+rVV10": {"on_each_member's_sign": {"agree": 7, "disagree": 0}, "on_each_pair's_order": {"agree": 21, "disagree": 0}, "mean_difference": -0.206, "mean_absolute_difference_as_percent_of_the_mean_size": 17.3, "mean_absolute_difference_in_changes_between_members_as_percent_of_their_mean_size": 19.7}}}]}